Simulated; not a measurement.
{"series": "Diffusion of O along grain boundaries of Rh (fcc)", "what_changes": "the boundary", "about": "These values are gathered from the members' own records, and the series may have further members that aren't given here. A pair of members is compared in the methods that have both. The methods disagree on it if two put it in opposite orders, each by more than any stated margin, and it's otherwise too close to tell if one is within that margin. Signs are counted likewise. A percentage is null where the mean size is within the margin. Agreement between methods doesn't show that they're right.", "quantities": [{"quantity": "activation energy in the easiest direction, in eV", "methods_and_checks": ["r²SCAN forms and saddles in the DFT code, from a learned potential's search, with the other methods as single points on those structures, scaled to their own lattices. They're at 0 K, with one defect in a small periodic cell. Each activation energy counts from the lowest state in its own cell, so a boundary that binds the mover can have a higher one than the crystal and still carry more. H, B, C, N and O were made to travel only as interstitials. This sort missed its lab check, of activation energies in metals. Differences between guests in one metal were off by 0.41 eV, or 148% of their measured size. Differences between metals' self-diffusion were off by 0.50 eV, or 54% of their measured size. Most guests' measurements are of the triple product, which includes segregation, and were compared with the route's top over the guest in the perfect crystal. The median of three of our higher-energy boundaries stood for a polycrystal. Each was taken in its easiest direction, though a real polycrystal needs the harder ones too."], "members": [{"member": "Σ3 (111)[1-10] symmetric tilt boundary", "r²SCAN": 1.42, "PBEsol": 1.38, "RPBE": 1.24}, {"member": "Σ11 (113)[1-10] symmetric tilt boundary", "r²SCAN": 0.75, "PBEsol": 0.73, "RPBE": 0.57}, {"member": "Σ3 (112)[1-10] symmetric tilt boundary", "r²SCAN": 0.57, "PBEsol": 0.45, "RPBE": 0.46}, {"member": "Σ9 (221)[1-10] symmetric tilt boundary", "r²SCAN": 0.19, "PBEsol": 0.18, "RPBE": 0.17}, {"member": "Σ5 (001) twist boundary", "r²SCAN": 1.21, "PBEsol": 1.24, "RPBE": 1.03}, {"member": "Σ9 (114)[1-10] symmetric tilt boundary", "r²SCAN": 1.03, "PBEsol": 1.0, "RPBE": 0.89}, {"member": "Σ7 (321)[-111] symmetric tilt boundary", "r²SCAN": 0.53, "PBEsol": 0.64, "RPBE": 0.4}, {"member": "Σ5 (210)[001] symmetric tilt boundary", "r²SCAN": 0.86, "PBEsol": 0.89, "RPBE": 0.66}, {"member": "Σ5 (310)[001] symmetric tilt boundary", "r²SCAN": 0.69, "PBEsol": 0.71, "RPBE": 0.61}], "agreement": {"margin": 0.05, "all methods": {"on_each_member's_sign": {"agree": 9, "disagree": 0}, "on_each_pair's_order": {"agree": 33, "disagree": 1, "too_close_to_tell": 2}}, "PBEsol against r²SCAN": {"on_each_member's_sign": {"agree": 9, "disagree": 0}, "on_each_pair's_order": {"agree": 34, "disagree": 0, "too_close_to_tell": 2}, "mean_difference": -0.00333, "mean_absolute_difference_as_percent_of_the_mean_size": 5.7, "mean_absolute_difference_in_changes_between_members_as_percent_of_their_mean_size": 16.0}, "RPBE against r²SCAN": {"on_each_member's_sign": {"agree": 9, "disagree": 0}, "on_each_pair's_order": {"agree": 33, "disagree": 0, "too_close_to_tell": 3}, "mean_difference": -0.136, "mean_absolute_difference_as_percent_of_the_mean_size": 16.8, "mean_absolute_difference_in_changes_between_members_as_percent_of_their_mean_size": 15.0}}}, {"quantity": "segregation energy of the lowest state, in eV (negative where it's bound)", "methods_and_checks": ["r²SCAN forms and saddles in the DFT code, from a learned potential's search, with the other methods as single points on those structures, scaled to their own lattices. They're at 0 K, with one defect in a small periodic cell. Each activation energy counts from the lowest state in its own cell, so a boundary that binds the mover can have a higher one than the crystal and still carry more. H, B, C, N and O were made to travel only as interstitials. This sort missed its lab check, of activation energies in metals. Differences between guests in one metal were off by 0.41 eV, or 148% of their measured size. Differences between metals' self-diffusion were off by 0.50 eV, or 54% of their measured size. Most guests' measurements are of the triple product, which includes segregation, and were compared with the route's top over the guest in the perfect crystal. The median of three of our higher-energy boundaries stood for a polycrystal. Each was taken in its easiest direction, though a real polycrystal needs the harder ones too."], "members": [{"member": "Σ3 (111)[1-10] symmetric tilt boundary", "r²SCAN": -0.04, "PBEsol": -0.03, "RPBE": -0.03}, {"member": "Σ11 (113)[1-10] symmetric tilt boundary", "r²SCAN": -0.63, "PBEsol": -0.71, "RPBE": -0.55}, {"member": "Σ3 (112)[1-10] symmetric tilt boundary", "r²SCAN": -0.99, "PBEsol": -1.14, "RPBE": -0.9}, {"member": "Σ9 (221)[1-10] symmetric tilt boundary", "r²SCAN": -0.98, "PBEsol": -1.23, "RPBE": -0.96}, {"member": "Σ5 (001) twist boundary", "r²SCAN": -1.34, "PBEsol": -1.49, "RPBE": -1.27}, {"member": "Σ9 (114)[1-10] symmetric tilt boundary", "r²SCAN": -1.23, "PBEsol": -1.3, "RPBE": -1.13}, {"member": "Σ7 (321)[-111] symmetric tilt boundary", "r²SCAN": -0.99, "PBEsol": -1.22, "RPBE": -0.94}, {"member": "Σ5 (210)[001] symmetric tilt boundary", "r²SCAN": -1.49, "PBEsol": -1.65, "RPBE": -1.37}, {"member": "Σ5 (310)[001] symmetric tilt boundary", "r²SCAN": -1.34, "PBEsol": -1.53, "RPBE": -1.26}], "agreement": {"margin": 0.05, "all methods": {"on_each_member's_sign": {"agree": 8, "disagree": 0, "too_close_to_tell": 1}, "on_each_pair's_order": {"agree": 32, "disagree": 0, "too_close_to_tell": 4}}, "PBEsol against r²SCAN": {"on_each_member's_sign": {"agree": 8, "disagree": 0, "too_close_to_tell": 1}, "on_each_pair's_order": {"agree": 32, "disagree": 0, "too_close_to_tell": 4}, "mean_difference": -0.141, "mean_absolute_difference_as_percent_of_the_mean_size": 14.3, "mean_absolute_difference_in_changes_between_members_as_percent_of_their_mean_size": 19.7}, "RPBE against r²SCAN": {"on_each_member's_sign": {"agree": 8, "disagree": 0, "too_close_to_tell": 1}, "on_each_pair's_order": {"agree": 32, "disagree": 0, "too_close_to_tell": 4}, "mean_difference": 0.0689, "mean_absolute_difference_as_percent_of_the_mean_size": 6.9, "mean_absolute_difference_in_changes_between_members_as_percent_of_their_mean_size": 8.7}}}, {"quantity": "activation energy in the easiest direction less the perfect crystal's, in eV", "methods_and_checks": ["r²SCAN forms and saddles in the DFT code, from a learned potential's search, with the other methods as single points on those structures, scaled to their own lattices. They're at 0 K, with one defect in a small periodic cell. Each activation energy counts from the lowest state in its own cell, so a boundary that binds the mover can have a higher one than the crystal and still carry more. H, B, C, N and O were made to travel only as interstitials. This sort missed its lab check, of activation energies in metals. Differences between guests in one metal were off by 0.41 eV, or 148% of their measured size. Differences between metals' self-diffusion were off by 0.50 eV, or 54% of their measured size. Most guests' measurements are of the triple product, which includes segregation, and were compared with the route's top over the guest in the perfect crystal. The median of three of our higher-energy boundaries stood for a polycrystal. Each was taken in its easiest direction, though a real polycrystal needs the harder ones too."], "members": [{"member": "Σ3 (111)[1-10] symmetric tilt boundary", "r²SCAN": -0.11, "PBEsol": -0.1, "RPBE": -0.09}, {"member": "Σ11 (113)[1-10] symmetric tilt boundary", "r²SCAN": -0.77, "PBEsol": -0.75, "RPBE": -0.77}, {"member": "Σ3 (112)[1-10] symmetric tilt boundary", "r²SCAN": -0.96, "PBEsol": -1.03, "RPBE": -0.87}, {"member": "Σ9 (221)[1-10] symmetric tilt boundary", "r²SCAN": -1.34, "PBEsol": -1.3, "RPBE": -1.16}, {"member": "Σ5 (001) twist boundary", "r²SCAN": -0.32, "PBEsol": -0.25, "RPBE": -0.3}, {"member": "Σ9 (114)[1-10] symmetric tilt boundary", "r²SCAN": -0.49, "PBEsol": -0.48, "RPBE": -0.44}, {"member": "Σ7 (321)[-111] symmetric tilt boundary", "r²SCAN": -1.0, "PBEsol": -0.84, "RPBE": -0.93}, {"member": "Σ5 (210)[001] symmetric tilt boundary", "r²SCAN": -0.67, "PBEsol": -0.59, "RPBE": -0.67}, {"member": "Σ5 (310)[001] symmetric tilt boundary", "r²SCAN": -0.84, "PBEsol": -0.77, "RPBE": -0.72}], "agreement": {"margin": 0.05, "all methods": {"on_each_member's_sign": {"agree": 9, "disagree": 0}, "on_each_pair's_order": {"agree": 33, "disagree": 1, "too_close_to_tell": 2}}, "PBEsol against r²SCAN": {"on_each_member's_sign": {"agree": 9, "disagree": 0}, "on_each_pair's_order": {"agree": 34, "disagree": 0, "too_close_to_tell": 2}, "mean_difference": 0.0433, "mean_absolute_difference_as_percent_of_the_mean_size": 8.2, "mean_absolute_difference_in_changes_between_members_as_percent_of_their_mean_size": 16.1}, "RPBE against r²SCAN": {"on_each_member's_sign": {"agree": 9, "disagree": 0}, "on_each_pair's_order": {"agree": 33, "disagree": 0, "too_close_to_tell": 3}, "mean_difference": 0.0611, "mean_absolute_difference_as_percent_of_the_mean_size": 8.5, "mean_absolute_difference_in_changes_between_members_as_percent_of_their_mean_size": 15.7}}}, {"quantity": "activation energy of that mover's dilute flux in the easiest direction less the perfect crystal's, in eV (with the segregation energy counted)", "methods_and_checks": ["r²SCAN forms and saddles in the DFT code, from a learned potential's search, with the other methods as single points on those structures, scaled to their own lattices. They're at 0 K, with one defect in a small periodic cell. Each activation energy counts from the lowest state in its own cell, so a boundary that binds the mover can have a higher one than the crystal and still carry more. H, B, C, N and O were made to travel only as interstitials. This sort missed its lab check, of activation energies in metals. Differences between guests in one metal were off by 0.41 eV, or 148% of their measured size. Differences between metals' self-diffusion were off by 0.50 eV, or 54% of their measured size. Most guests' measurements are of the triple product, which includes segregation, and were compared with the route's top over the guest in the perfect crystal. The median of three of our higher-energy boundaries stood for a polycrystal. Each was taken in its easiest direction, though a real polycrystal needs the harder ones too."], "members": [{"member": "Σ3 (111)[1-10] symmetric tilt boundary", "r²SCAN": -0.14, "PBEsol": -0.14, "RPBE": -0.12}, {"member": "Σ11 (113)[1-10] symmetric tilt boundary", "r²SCAN": -1.41, "PBEsol": -1.46, "RPBE": -1.32}, {"member": "Σ3 (112)[1-10] symmetric tilt boundary", "r²SCAN": -1.95, "PBEsol": -2.16, "RPBE": -1.77}, {"member": "Σ9 (221)[1-10] symmetric tilt boundary", "r²SCAN": -2.32, "PBEsol": -2.54, "RPBE": -2.12}, {"member": "Σ5 (001) twist boundary", "r²SCAN": -1.66, "PBEsol": -1.73, "RPBE": -1.57}, {"member": "Σ9 (114)[1-10] symmetric tilt boundary", "r²SCAN": -1.73, "PBEsol": -1.78, "RPBE": -1.57}, {"member": "Σ7 (321)[-111] symmetric tilt boundary", "r²SCAN": -1.99, "PBEsol": -2.06, "RPBE": -1.87}, {"member": "Σ5 (210)[001] symmetric tilt boundary", "r²SCAN": -2.16, "PBEsol": -2.24, "RPBE": -2.04}, {"member": "Σ5 (310)[001] symmetric tilt boundary", "r²SCAN": -2.18, "PBEsol": -2.3, "RPBE": -1.99}], "agreement": {"margin": 0.05, "all methods": {"on_each_member's_sign": {"agree": 9, "disagree": 0}, "on_each_pair's_order": {"agree": 33, "disagree": 1, "too_close_to_tell": 2}}, "PBEsol against r²SCAN": {"on_each_member's_sign": {"agree": 9, "disagree": 0}, "on_each_pair's_order": {"agree": 33, "disagree": 0, "too_close_to_tell": 3}, "mean_difference": -0.0967, "mean_absolute_difference_as_percent_of_the_mean_size": 5.6, "mean_absolute_difference_in_changes_between_members_as_percent_of_their_mean_size": 12.3}, "RPBE against r²SCAN": {"on_each_member's_sign": {"agree": 9, "disagree": 0}, "on_each_pair's_order": {"agree": 33, "disagree": 0, "too_close_to_tell": 3}, "mean_difference": 0.13, "mean_absolute_difference_as_percent_of_the_mean_size": 7.5, "mean_absolute_difference_in_changes_between_members_as_percent_of_their_mean_size": 10.1}}}]}